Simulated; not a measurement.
{"material": "A monolayer of In₂Se₃, of α-In₂Se₃'s type, with added electrons or holes", "series": ["A monolayer of In₂Se₃, of α-In₂Se₃'s type: the density of added electrons changes"], "method": "Plane-wave PAW DFT in VASP, for free-standing layers, in r²SCAN+rVV10, PBEsol, PBEsol with spin–orbit coupling and LDA at 500 eV and 24×24 k-points. Each method's structures were relaxed with no field or carriers, and their atoms are held, so only the electrons respond. Electrons are added, or for a negative density taken away, with Fermi–Dirac fillings at 300 K and a truncated Coulomb interaction. So their field is the same on both sides, as between two distant, equal gates. A point is null where that field would pull the electrons out into the vacuum. Energies are the electrons' free energies. There is no magnetism, and spin–orbit coupling only where it's named, though it can decide which valleys the carriers fill. VASP's BRMIX warning comes at the first mixing, since the runs start from neutral atoms. At +1×10¹³ electrons/cm² the carriers can fill light pockets, so all but the energies are from 42×42 k-points. Each layer's type of structure is assumed, and it may never have been made in that form. The FFT grids are set by hand, so that compared runs share them, and VASP warns wherever one is under its accurate size.", "definitions": "The cell is hexagonal, with 5 atoms. In the polar form the planes are stacked as AbBcA from the bottom, so that the lower metal is fourfold and the upper one sixfold, and reversal swaps those. The polar shift is the middle anion's height over the metals' mean. A metal counts as sixfold if its second distance to that anion is under 1.38 times its first, unless both metals' are over 1.3 times and they have slid over 0.3 of the lattice constant from the stacking AbCaB. The top of the reversal is the highest point of the path by which every cell reverses at once, with the lattice held and with no field or carriers. The opposite polarity is the polar form's mirror image, with the opposite steps. The potential's step is the electrostatic potential in the vacuum above less that below, and so is positive where the dipole points up. With carriers, each side's sloping potential is carried on to the plane midway between the outermost atoms. Each list runs over the stated points.", "known_errors": ["The response to carriers wasn't checked against measurements in these layers.", "With the atoms held, the lattice's own response is missing."], "added_electrons_1e13_per_cm2": [-10, -3, -1, 0, 1, 3], "polar form": {"potential's_step_mV": {"r²SCAN+rVV10": [-1032.1, -1263.4, -1329.2, -1362.1, -1326.4, -1254.7], "PBEsol": [-952.0, -1149.1, -1204.2, -1231.4, -1200.1, -1136.5], "PBEsol with spin–orbit coupling": [-941.9, -1138.4, -1196.2, -1224.7, -1193.6, -1130.4], "LDA": [-985.6, -1181.2, -1236.1, -1263.2, -1231.9, -1167.9]}, "Fermi_level_over_the_carriers'_band_edge_meV": {"r²SCAN+rVV10": [-38.0, 11.0, 44.0, null, 110.0, 300.0], "PBEsol": [-40.0, 8.0, 42.0, null, 120.0, 321.0], "PBEsol with spin–orbit coupling": [-51.0, -8.0, 24.0, null, 119.0, 320.0], "LDA": [-42.0, 8.0, 43.0, null, 125.0, 335.0]}}, "energies_meV_per_cell": {"the top of the reversal over the polar form": {"r²SCAN+rVV10": [59.96, 42.78, 38.3, 36.19, 37.29, 37.32], "PBEsol": [63.13, 46.93, 42.75, 40.78, 42.0, 42.72], "LDA": [58.99, 43.6, 39.76, 37.98, 39.12, 39.65]}}, "r²SCAN+rVV10_structure_of_the_polar_form": {"cell_A": [[3.491, -2.0155, 0.0], [3.491, 2.0155, 0.0], [0.0, 0.0, 21.0]], "fractional_positions": {"Se": "0.0000 0.0000 0.3393; 0.3333 0.3333 0.5179; 0.0000 0.0000 0.6607", "In": "0.3333 0.3333 0.3984; 0.6667 0.6667 0.5982"}}, "run_times": ["r²SCAN+rVV10 relaxation in VASP, 3 runs (5 atoms): 114 to 220 s each on 8 vCPUs (AMD EPYC).", "r²SCAN+rVV10 relaxation in VASP (5 atoms): 857 s on 32 vCPUs (AMD EPYC).", "r²SCAN+rVV10 relaxation in VASP, 5 runs (5 atoms): 381 to 1,951 s each on 16 vCPUs (AMD EPYC).", "r²SCAN+rVV10 elastic band in VASP, 2 runs (5 atoms): 594 to 1,802 s each on 32 vCPUs (AMD EPYC).", "r²SCAN+rVV10 single point with carriers in VASP, 13 runs (5 atoms): 81 to 400 s each on 32 vCPUs (AMD EPYC, Intel Xeon).", "PBEsol relaxation in VASP, 6 runs (5 atoms): 47 to 1,175 s each on 8 vCPUs (AMD EPYC, Intel Xeon).", "PBEsol relaxation in VASP (5 atoms): 329 s on 16 vCPUs (Intel Xeon).", "PBEsol elastic band in VASP (5 atoms): 1,471 s on 32 vCPUs (AMD EPYC).", "PBEsol single point with carriers in VASP, 13 runs (5 atoms): 43 to 181 s each on 32 vCPUs (AMD EPYC, Intel Xeon).", "PBEsol single point with carriers and spin–orbit coupling in VASP, 7 runs (5 atoms): 182 to 1,610 s each on 32 vCPUs (AMD EPYC, Intel Xeon).", "LDA relaxation in VASP, 6 runs (5 atoms): 41 to 640 s each on 8 vCPUs (AMD EPYC).", "LDA relaxation in VASP (5 atoms): 286 s on 16 vCPUs (AMD EPYC).", "LDA elastic band in VASP (5 atoms): 838 s on 32 vCPUs (AMD EPYC).", "LDA single point with carriers in VASP, 13 runs (5 atoms): 29 to 401 s each on 32 vCPUs (AMD EPYC, Intel Xeon)."]}